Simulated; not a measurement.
{"property": "how strain changes a point defect's energies", "host": "anatase TiO2", "formula": "TiO2", "defect": "Mg on a site of Ti paired with N on a site of O", "symbol": "Mg_Ti–N_O", "method": "Plane-wave PAW DFT, in a supercell of 162 sites with one k-point away from Γ, Gaussian smearing of 0.01 eV and no symmetry, at 0 K and without vibrations, dispersion or spin–orbit coupling. Each charge starts from its own lowest site, structure and spin, which a search of many sites, rebonded shapes and random moves had found in r²SCAN and HSE06, without strain and with an older build. HSE06 relaxed the atoms to 0.005 eV/Å without strain, and to 0.01 at each strain of the series. DD-r²SCAN and r²SCAN each moved the atoms again, without strain. Each method has its own lattice and elastic constants, and its cutoff's middle is 510 eV in HSE06, 570 eV in DD-r²SCAN and 570 eV in r²SCAN. DD-r²SCAN is a dielectric-dependent global hybrid on r²SCAN, whose 16.6% of exact exchange is the inverse of r²SCAN's optical permittivity. Each relaxed cell was searched for lower electronic states, with an open shell's net spin held. A strained one starts from the unstrained structure and magnetic order, so another form may come lower under strain. Dipoles come from the stress less the perfect supercell's, averaged over the defect's own symmetry. Charged formation energies have Kumagai and Oba's correction, with r²SCAN's static permittivity and its slope in the strain. Their dipoles take the band edge's own slope, in place of the program's estimated offset.", "known_error": "Against measurements, and as a share of their mean size, HSE06 missed the volumes of 12 dopants in Si, Ge, GaAs and diamond by 20% on average, the pressure shifts of 16 levels in Si, Ge, GaAs and InP by 19%, and the traceless dipoles of 6 defects in Si and diamond by 26%, with every clear sign right. Most of those levels' shifts are largely the band's own. No other host was checked, and so no oxide or nitride.", "definitions": "Strain and stress are positive in tension. The conventional cell's a lies along x and its b in the plane of x and y, and tensors are listed as xx, yy, zz, yz, xz and xy. The elastic dipole is minus the formation energy's slope in the strain, with the atoms' chemical potentials fixed. The relaxation volume is that energy's slope in the pressure, where 1 Å³ is 6.24 meV/GPa. It's the crystal's change of volume at a fixed number of sites. An atom's listed neighbours are only its nearest, and may leave out bonds that are over about a tenth longer. A charged defect's values depend on where its electrons go, and have the Fermi level tied to the valence band's top unless they name the conduction band. Where a strain splits either edge, dipoles and slopes take its mean, while the series takes the highest valence state and the lowest conduction one. Under biaxial strain the crystal is a film on the named plane with a free face, and under uniaxial stress a bar along the named direction with free sides, both by linear elasticity. Slopes are for the printed orientation under each equivalent plane or direction. The series takes at each sign the one that lowers the energy most, as if the defect could turn. Each charge is oriented and turned by itself, so the difference of two charges' printed slopes needn't be a level's. The values hold only for the printed form and its copies under the host's symmetry. Any form on an unlike site or along an unlike bond wasn't strained, though it can lie close in energy and have slopes of the other sign.", "notes": ["This host's static permittivity grows quickly under tension, and its inverse is extrapolated linearly, so charged states' values there are less sure.", "At the charge -3: In the search this pair lay above its separated parts at every Fermi level, so it isn't bound, and would last only while they can't move.", "By the search it can also take the charge +2 and +5, at which it wasn't strained.", "All the methods share a supercell and k-point that needn't have the host's symmetry. Where an unpaired electron has nearly equal orbitals to choose from, that can pick one or turn the dipole."], "host_crystal": {"space_group": "I4_1/amd", "a_b_c_Å": {"HSE06": [3.759, 3.759, 9.586], "DD-r²SCAN": [3.758, 3.758, 9.541], "r²SCAN": [3.777, 3.777, 9.581]}, "volume_per_atom_Å3": {"HSE06": 11.29, "DD-r²SCAN": 11.23, "r²SCAN": 11.39}, "bulk_modulus_GPa": {"HSE06": 201, "DD-r²SCAN": 204, "r²SCAN": 189}, "elastic_constants_in_HSE06_GPa": {"C11": 371, "C12": 164, "C13": 159, "C33": 227, "C44": 53, "C66": 67}, "band_gap_eV": {"HSE06": 3.71, "DD-r²SCAN": 4.0, "r²SCAN": 2.52}, "gap_under_pressure_meV_per_GPa": {"HSE06": -1.3, "DD-r²SCAN": -1.5, "r²SCAN": -3.4}, "dipole_to_add_per_unit_charge_for_the_conduction_band_in_HSE06_eV": [3.4, 3.4, -2.6, 0.0, 0.0, 0.0]}, "states": [{"charge": 0, "net_spin_μB": 1, "structure_in_HSE06": {"point_group_within_0.04_Å": "m", "in_words": "One Mg has 5 O at 1.95 to 2.09 Å, and lies on a site of Ti, which in the perfect crystal has 6 neighbours at a mean 1.94 Å. One N has 1 O at 1.35 Å and 2 Ti at 1.95 to 2.02 Å, and lies 0.66 Å from a site of O, which in the perfect crystal has 3 neighbours at a mean 1.94 Å. The host's other largest moves are O by 0.44 Å, Ti by 0.40 Å and Ti by 0.38 Å. The largest moments, in μB, are 0.60 on N and 0.30 on O.", "nearest_atoms_Å": ["Mg 0.00 1.27 0.40", "N 0.00 -1.27 -0.41", "O -0.01 -2.25 -1.34", "Ti 0.00 -2.89 0.66", "O 0.01 3.16 -0.07", "O 1.91 1.07 0.85", "O -1.92 1.07 0.85", "Ti -0.01 -0.42 -2.25", "O 0.00 1.23 -1.64", "O 0.00 1.15 2.49"]}, "Bader_charges_and_volumes_in_HSE06": "Mg +1.76 e and 4.8 Å³; N -0.47 e and 13.5 Å³; the perfect host's O -1.23 e and 13.6 Å³; the perfect host's Ti +2.45 e and 6.8 Å³", "elastic_dipole_eV": {"HSE06": [12.2, 22.8, 14.4, -1.9, 0.0, 0.0], "DD-r²SCAN": [11.7, 21.9, 14.1, -1.9, 0.0, 0.0], "r²SCAN": [11.2, 20.6, 13.1, -1.9, 0.0, 0.0]}, "relaxation_volume_Å3": {"HSE06": 12.4, "DD-r²SCAN": 11.8, "r²SCAN": 11.9}, "slopes_of_the_formation_energy": {"meV_per_%_of_biaxial_strain": {"(0 0 1)": {"HSE06": -149, "DD-r²SCAN": -139, "r²SCAN": -127}}, "meV_per_%_of_strain_under_uniaxial_stress": {"[1 0 0]": {"HSE06": 5, "DD-r²SCAN": 6, "r²SCAN": 5}, "[0 1 0]": {"HSE06": -123, "DD-r²SCAN": -117, "r²SCAN": -107}}}}, {"charge": -3, "net_spin_μB": 0, "structure_in_HSE06": {"point_group_within_0.1_Å": "m", "in_words": "One Mg has 5 O at 1.98 to 2.15 Å and 1 N at 2.04 Å, and lies on a site of Ti, which in the perfect crystal has 6 neighbours at a mean 1.94 Å. One N has 2 Ti at 1.78 to 1.81 Å and 1 Mg at 2.04 Å, and lies on a site of O, which in the perfect crystal has 3 neighbours at a mean 1.94 Å.", "nearest_atoms_Å": ["Mg 0.00 0.99 0.21", "N 0.00 -0.99 -0.23", "Ti 0.00 -2.72 0.18", "Ti 0.00 -0.93 -2.03", "O 0.00 2.92 -0.26", "O -1.95 0.98 0.69", "O 1.95 0.99 0.69", "O 0.00 0.96 2.33", "O 0.00 0.99 -1.93"]}, "Bader_charges_and_volumes_in_HSE06": "Mg +1.75 e and 4.5 Å³; N -1.42 e and 15.8 Å³", "elastic_dipole_eV": {"HSE06": [15.4, 18.5, 4.0, -0.3, 0.0, 0.0], "DD-r²SCAN": [14.7, 18.0, 3.3, -0.3, 0.0, 0.0], "r²SCAN": [13.8, 17.0, 2.4, -0.4, 0.0, 0.0]}, "relaxation_volume_Å3": {"HSE06": 7.2, "DD-r²SCAN": 6.4, "r²SCAN": 5.8}, "relaxation_volume_with_the_Fermi_level_at_the_conduction_band_Å3": {"HSE06": 7.8, "DD-r²SCAN": 7.2, "r²SCAN": 7.4}, "slopes_of_the_formation_energy": {"meV_per_%_of_biaxial_strain": {"(0 0 1)": {"HSE06": -283, "DD-r²SCAN": -281, "r²SCAN": -272}}, "meV_per_%_of_strain_under_uniaxial_stress": {"[1 0 0]": {"HSE06": -93, "DD-r²SCAN": -93, "r²SCAN": -91}, "[0 1 0]": {"HSE06": -131, "DD-r²SCAN": -132, "r²SCAN": -129}}}}], "levels": [{"transition": "(0/-3)", "above_the_valence_band_eV": {"HSE06": 2.46, "DD-r²SCAN": 2.53, "r²SCAN": 1.62}, "growth_of_its_distance_from_the_valence_band_meV_per_GPa": {"HSE06": -11, "DD-r²SCAN": -11, "r²SCAN": -13}, "growth_of_its_distance_from_the_conduction_band_meV_per_GPa": {"HSE06": 10, "DD-r²SCAN": 10, "r²SCAN": 9}}], "agreement_of_the_methods": "Each of the defect's volumes and slopes has 3 methods. Of the 10 that aren't close to zero, they agree on every sign, and their range is a median 7% of the largest size. They agree on the order of the charges' volumes.", "series_in_HSE06": {"hydrostatic_pressure": {"volume_change_%": [-1.5, 0.0, 1.5], "pressure_GPa": [3.09, 0.0, -2.93], "band_gap_eV": [3.703, 3.708, 3.711], "charge_0": {"change_in_formation_energy_meV": [228, 0, -239], "mean_distance_from_Mg_to_its_5_nearest_O_Å": [1.996, 2.007, 2.019], "mean_distance_from_N_to_its_1_nearest_O_Å": [1.352, 1.35, 1.348]}, "charge_-3": {"change_in_formation_energy_meV": [132, 0, -148], "mean_distance_from_Mg_to_its_5_nearest_O_Å": [2.037, 2.052, 2.067], "mean_distance_from_N_to_its_2_nearest_Ti_Å": [1.789, 1.793, 1.797]}, "(0/-3)_above_the_valence_band_eV": [2.424, 2.456, 2.487]}, "biaxial_strain_on_(0 0 1)": {"strain_%": [-2.0, -1.0, 0.0, 1.0, 2.0], "stress_GPa": [-6.25, -3.12, 0.0, 3.17, 6.36], "volume_change_per_unit_strain": 0.6, "band_gap_eV": [3.934, 3.819, 3.708, 3.61, 3.522], "rise_of_the_valence_top_beyond_its_mean_slope_meV": [-16, -7, 0, -5, -17], "charge_0": {"change_in_formation_energy_meV": [258, 140, 0, -158, -340], "mean_distance_from_Mg_to_its_5_nearest_O_Å": [2.003, 2.005, 2.007, 2.009, 2.011], "mean_distance_from_N_to_its_1_nearest_O_Å": [1.348, 1.349, 1.35, 1.35, 1.349]}, "charge_-3": {"change_in_formation_energy_meV": [571, 290, 0, -277, -561], "mean_distance_from_Mg_to_its_5_nearest_O_Å": [2.051, 2.051, 2.052, 2.054, 2.056], "mean_distance_from_N_to_its_2_nearest_Ti_Å": [1.793, 1.793, 1.793, 1.793, 1.793]}, "(0/-3)_above_the_valence_band_eV": [2.56, 2.506, 2.456, 2.416, 2.382]}, "uniaxial_stress_along_[1 0 0]_unless_another_is_named": {"strain_%": [-1.0, 0.0, 1.0], "stress_GPa": [-2.52, 0.0, 2.47], "volume_change_per_unit_strain": 0.24, "band_gap_eV": [3.755, 3.708, 3.671], "rise_of_the_valence_top_beyond_its_mean_slope_meV": [-5, 0, -3], "charge_0": {"direction": ["[1 0 0]", null, "[0 1 0]"], "change_in_formation_energy_meV": [-2, 0, -128], "mean_distance_from_Mg_to_its_5_nearest_O_Å": [2.003, 2.007, 2.004], "mean_distance_from_N_to_its_1_nearest_O_Å": [1.349, 1.35, 1.348]}, "charge_-3": {"direction": ["[1 0 0]", null, "[0 1 0]"], "change_in_formation_energy_meV": [107, 0, -122], "mean_distance_from_Mg_to_its_5_nearest_O_Å": [2.048, 2.052, 2.05], "mean_distance_from_N_to_its_2_nearest_Ti_Å": [1.793, 1.793, 1.793]}, "(0/-3)_above_the_valence_band_eV": [2.492, 2.456, 2.458]}}, "run_times": ["HSE06 relaxation and search for lower states of the perfect supercell, in the DFT code (162 atoms): 39 s on one H200.", "HSE06 relaxation and search for lower states, in the DFT code, 2 runs (162 atoms): 42 to 60 s each on one H100.", "HSE06 relaxations and searches for lower states under strain of the perfect supercell, in the DFT code, 3 runs (162 atoms): 61 to 113 s each on one H200.", "HSE06 relaxations and searches for lower states under strain of the perfect supercell, in the DFT code (162 atoms): 71 s on one H100.", "HSE06 relaxations and searches for lower states under strain, in the DFT code, 2 runs (162 atoms): 226 to 257 s each on one H100.", "DD-r²SCAN relaxation and search for lower states of the perfect supercell, in the DFT code (162 atoms): 51 s on one H200.", "DD-r²SCAN relaxation and search for lower states, in the DFT code, 2 runs (162 atoms): 50 to 51 s each on one H100.", "r²SCAN relaxation and search for lower states of the perfect supercell, in the DFT code (162 atoms): 199 s on 8 vCPUs (AMD EPYC).", "r²SCAN relaxation and search for lower states, in the DFT code, 2 runs (162 atoms): 331 to 429 s each on 8 vCPUs (Intel Xeon)."]}